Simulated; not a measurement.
{"series": "Adsorption of water and the alcohols, ROH, on bare α-Al₂O₃(1-102)", "what_changes": "the group R", "about": "These values are gathered from the members' own records, and the series may have further members that aren't given here. A pair of members is compared in the methods that have both. The methods disagree on it if two put it in opposite orders, each by more than any stated margin, and it's otherwise too close to tell if one is within that margin. Signs are counted likewise. A percentage is null where the mean size is within the margin. Agreement between methods doesn't show that they're right.", "quantities": [{"quantity": "adsorption energy, in eV", "methods_and_checks": ["Plane-wave PAW DFT, with one adsorbate in a periodic slab's cell. A learned potential proposed the poses, r²SCAN+rVV10 relaxed the best, and the other functionals took its lowest structure, which they relaxed again on metals and left as it was elsewhere, so another form may be lower in them. Each value is for the lowest structure found in which the adsorbate stays whole, counted from the clean slab and the free adsorbate, and is negative for binding. A member that reacted in every start, or in effect in its lowest structure, is missing. Reactions weren't searched for and no barrier was calculated, so a member with no remark on a lower product may be only metastable too. Members can also differ in their cell, as each one's coverage shows, and unlike surfaces in their slab's thickness and in how fully they're ended."], "members": [{"member": "H2O", "note": "0.8 per nm²; O bonded to the surface's Al at 1.92 Å, hydrogen-bonded", "r²SCAN+rVV10": -1.61, "rev-vdW-DF2": -1.49, "RPBE-D3": -1.36, "HSE06-D3": -1.52, "ωB97M-V": -1.54}, {"member": "MeOH", "note": "0.8 per nm²; O bonded to the surface's Al at 1.91 Å, hydrogen-bonded", "r²SCAN+rVV10": -1.8, "rev-vdW-DF2": -1.67, "RPBE-D3": -1.56, "HSE06-D3": -1.73, "ωB97M-V": -1.76}, {"member": "EtOH", "note": "0.8 per nm²; O bonded to the surface's Al at 1.91 Å, hydrogen-bonded", "r²SCAN+rVV10": -1.94, "rev-vdW-DF2": -1.76, "RPBE-D3": -1.66, "HSE06-D3": -1.9, "ωB97M-V": -1.93}], "agreement": {"margin": 0.05, "all methods": {"on_each_member's_sign": {"agree": 3, "disagree": 0}, "on_each_pair's_order": {"agree": 3, "disagree": 0}}, "rev-vdW-DF2 against r²SCAN+rVV10": {"on_each_member's_sign": {"agree": 3, "disagree": 0}, "on_each_pair's_order": {"agree": 3, "disagree": 0}, "mean_difference": 0.143, "mean_absolute_difference_as_percent_of_the_mean_size": 8.0, "mean_absolute_difference_in_changes_between_members_as_percent_of_their_mean_size": 18.2}, "RPBE-D3 against r²SCAN+rVV10": {"on_each_member's_sign": {"agree": 3, "disagree": 0}, "on_each_pair's_order": {"agree": 3, "disagree": 0}, "mean_difference": 0.257, "mean_absolute_difference_as_percent_of_the_mean_size": 14.4, "mean_absolute_difference_in_changes_between_members_as_percent_of_their_mean_size": 12.1}, "HSE06-D3 against r²SCAN+rVV10": {"on_each_member's_sign": {"agree": 3, "disagree": 0}, "on_each_pair's_order": {"agree": 3, "disagree": 0}, "mean_difference": 0.0667, "mean_absolute_difference_as_percent_of_the_mean_size": 3.7, "mean_absolute_difference_in_changes_between_members_as_percent_of_their_mean_size": 15.2}, "ωB97M-V against r²SCAN+rVV10": {"on_each_member's_sign": {"agree": 3, "disagree": 0}, "on_each_pair's_order": {"agree": 3, "disagree": 0}, "mean_difference": 0.04, "mean_absolute_difference_as_percent_of_the_mean_size": 2.2, "mean_absolute_difference_in_changes_between_members_as_percent_of_their_mean_size": 18.2}}}]}